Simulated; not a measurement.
{"material": "P-3m1 CaCd₂As₂(0001) on P6₃/mmc Li₃As(0001)", "family": "junctions of semiconductors and insulators", "design": {"substrate": "Li3As", "film": "CaCd2As2", "fit": 1}, "method": "One abrupt interface between two stoichiometric slabs in vacuum, at 0 K, with the film strained to the substrate. Indices are on the axes of each space group's standard setting. Each crystal was relaxed beforehand in r²SCAN+rVV10 in VASP. The learned potential PET-MAD ranked its faces and endings, and with D3 chose the arrangement, and but for magnetic metals and some other magnets set the film's thinning and inner displacements and each slab's far face, which DFT holds as they are. r²SCAN+rVV10 in our DFT code (PAW, 480 eV, dipole correction) relaxed up to 6 Å on each side of the interface, and the same atoms of each slab alone, for up to three pairs of endings. The values are those of the pair with the highest work of separation less the cost of its two cuts, which is the potential's less what the bare slabs gain in DFT. Band edges are those of the unstrained bulk crystals in HSE06, plus any spin–orbit shift from r²SCAN in VASP, lined up by the atoms' potentials in each slab's middle, and followed to the interface along any field there.", "check_against_measurements": {"summary": "The valence offsets were compared with published measurements on 103 pairs, whatever face was measured, and the conduction offsets on 40, many of them derived from measured gaps. They were 0.91 and 0.93 eV off (root mean square). Half of the valence offsets were within 0.38 eV, but 19 missed by over 1 eV, and the worst by 3.9 eV. Sorted afterwards, those with a face that is said to be made neutral by a partly filled plane, or with a warning of a field, did no better than predicting no change, and those with a gap of over 6 eV were about 1.2 eV off. The work and the dipole are unchecked. About a fifth of the library was added after this comparison: most of its magnets, ordered alloys and semimetals, every crystal of over 24 atoms, and those with Pr, Nd or a noble gas.", "properties": {"valence offset": {"bar": "missed, with a mean error in a change of 0.92 eV, against a bar of 0.35 and 1.76 for predicting no change", "least_change_taken_as_resolved": "0.95 eV"}, "conduction offset": {"bar": "missed, with a mean error in a change of 0.70 eV, against a bar of 0.35 and 1.42 for predicting no change", "least_change_taken_as_resolved": "0.95 eV"}}}, "warnings": ["Nothing tests how far the two crystals would react in time, or whether this interface could be grown. Other faces, endings or oxygen contents can give very different values."], "caution": "Some of these results are doubtful; see the notes after them.", "substrate": {"formula": "Li3As", "space_group": "P6_3/mmc", "lattice_lengths_A": [4.345, 4.345, 7.748], "face": "(0001)", "cells_in_the_ending": 1, "outer_planes_before_relaxing": "Li, LiAs at 1.3 Å, Li at 2.6 Å", "on_the_relaxed_bare_face": "each element's outermost atom lies at a depth of 0.0 Å for Li and 1.1 Å for As", "hse06_gap_eV": 1.08, "r2scan_rvv10_gap_without_spin_orbit_coupling_eV": 0.99, "spin_orbit_coupling_included": true, "bare_ionisation_energy_eV": 3.24, "bare_electron_affinity_eV": 2.16}, "film": {"formula": "CaCd2As2", "space_group": "P-3m1", "lattice_lengths_A": [4.398, 4.398, 7.155], "face": "(0001)", "cells_in_the_ending": 1, "outer_planes_before_relaxing": "Cd, As at 0.9 Å, Ca at 2.6 Å", "on_the_relaxed_bare_face": "each element's outermost atom lies at a depth of 0.0 Å for Cd, 0.6 Å for As and 2.4 Å for Ca", "note": "The lattice lengths are the unstrained crystal's, and the bare levels the strained film's.", "hse06_gap_eV": 0.91, "r2scan_rvv10_gap_without_spin_orbit_coupling_eV": 0.77, "spin_orbit_coupling_included": true, "bare_ionisation_energy_eV": 4.07, "bare_electron_affinity_eV": 3.17}, "fit": "1 cell of CaCd₂As₂(0001) on 1 of Li₃As(0001), with [1-210] along [11-20], in 16.3 Å² and 44 atoms; the film is strained by −1.2% and −1.2% in the plane and +0.9% along its normal", "values": {"valence_offset_eV": 1.11, "conduction_offset_eV": 0.93, "work_of_separation_J_per_m2": 1.28, "shortest_distance_across_A": 2.52, "interface_dipole_eV": 1.94, "alignment": "a broken gap (type III), with the lower conduction edge in Li₃As and the higher valence edge in CaCd₂As₂"}, "standard_errors": {}, "definitions": {"valence_offset_eV": "The film's valence edge less the substrate's.", "conduction_offset_eV": "The film's conduction edge less the substrate's.", "work_of_separation_J_per_m2": "The energy to part the interface into two relaxed slabs, with the film still strained.", "shortest_distance_across_A": "The shortest distance between an atom of the substrate and one of the film.", "interface_dipole_eV": "How far joining raises the film's levels against the substrate's, from where a common vacuum level puts them."}, "search": ["the learned potential PET-MAD, with D3's dispersion, relaxed 32 placings, and has a work of separation of 1.47 J/m² for this one", "Li₃As ends, before relaxing and in one cell of its face, in Li, LiAs at 1.3 Å, Li at 2.6 Å", "CaCd₂As₂ ends, before relaxing and in one cell of its face, in Cd, As at 0.9 Å, Ca at 2.6 Å"], "other_endings": [], "bonding": "shortest distance across 2.52 Å (As–Li, the film's atom first); contacts within 1.17 times their covalent radii and 0.7 Å of both atoms' shortest: As–Li 6.1 per nm² at 2.52 Å, Cd–As 6.1 per nm² at 2.87 Å, Cd–Li 18.3 per nm² at 2.97 Å", "structure": {"cell_A": [[4.345, 0.0, 0.0], [-2.172, 3.763, 0.0], [0.0, 0.0, 64.0]], "symbols": "Li Li As Li Li Li As Li Li Li As Li Li Li As Li Li Li As Li Li Li As Li Cd As Ca As Cd Cd As Ca As Cd Cd As Ca As Cd Cd As Ca As Cd", "substrate_atoms": 24, "positions_from_the_learned_potential_A": [[2.17, 1.25, 7.03], [2.17, 3.76, 8.29], [0.0, 2.51, 8.17], [2.17, 1.25, 9.52], [-0.0, 2.51, 10.78], [0.0, 0.0, 12.06], [2.17, 1.25, 12.06], [-0.0, 2.51, 13.34], [2.17, 1.25, 14.65], [0.0, 0.0, 15.93], [-0.0, 2.51, 15.93], [2.17, 1.25, 17.22], [-0.0, 2.51, 18.52], [0.0, 0.0, 19.81], [2.17, 1.25, 19.81], [-0.0, 2.51, 21.09], [2.17, 1.25, 22.4], [0.0, 0.0, 23.68], [-0.0, 2.51, 23.68], [2.17, 1.25, 24.91], [0.0, 2.5, 26.22], [0.01, 0.0, 27.51], [2.18, 1.25, 27.49], [0.01, 2.52, 28.74], [0.03, 2.52, 56.97], [2.2, 1.26, 56.37], [0.02, 0.01, 54.55], [0.03, 2.52, 52.86], [2.2, 1.26, 51.93], [0.03, 2.52, 50.02], [2.2, 1.26, 49.07], [0.03, 0.01, 47.37], [0.03, 2.52, 45.67], [2.2, 1.26, 44.71], [0.03, 2.52, 42.8], [2.2, 1.26, 41.85], [0.03, 0.01, 40.15], [0.03, 2.52, 38.45], [2.2, 1.26, 37.5], [0.03, 2.52, 35.59], [2.2, 1.26, 34.68], [0.02, 0.01, 32.94], [0.02, 2.52, 31.27], [2.19, 1.26, 30.32]], "relaxed_positions_A": [[2.17, 1.25, 7.03], [2.17, 3.76, 8.29], [0.0, 2.51, 8.17], [2.17, 1.25, 9.52], [-0.0, 2.51, 10.78], [0.0, 0.0, 12.06], [2.17, 1.25, 12.06], [0.0, 2.51, 13.34], [2.17, 1.25, 14.65], [0.0, 0.0, 15.93], [0.0, 2.51, 15.93], [2.17, 1.25, 17.22], [0.0, 2.51, 18.52], [0.0, 0.0, 19.81], [2.17, 1.25, 19.81], [0.0, 2.51, 21.09], [2.17, 1.25, 22.4], [0.0, 0.0, 23.68], [0.0, 2.51, 23.68], [2.18, 1.25, 24.94], [0.01, 2.51, 26.27], [0.01, 0.0, 27.59], [2.18, 1.26, 27.52], [0.01, 2.51, 28.8], [0.01, 2.52, 57.07], [2.18, 1.26, 56.47], [0.01, 0.01, 54.65], [0.01, 2.52, 52.95], [2.19, 1.26, 52.03], [0.01, 2.52, 50.12], [2.19, 1.26, 49.16], [0.01, 0.01, 47.46], [0.01, 2.52, 45.76], [2.19, 1.26, 44.81], [0.01, 2.52, 42.9], [2.19, 1.26, 41.95], [0.01, 0.01, 40.25], [0.01, 2.52, 38.55], [2.19, 1.26, 37.59], [0.01, 2.52, 35.68], [2.18, 1.27, 34.74], [0.01, 0.01, 33.04], [0.02, 2.51, 31.32], [2.19, 1.26, 30.39]], "largest_force_eV_per_A": 0.03}, "notes_on_the_results": {"warnings": ["The gap is broken only by edges that were corrected afterwards, with no charge allowed to follow."]}, "run_times": ["structure search with the learned potential PET-MAD and D3 (44 atoms): 91 s on 16 vCPUs (AMD EPYC).", "r²SCAN+rVV10 potentials and edges of a bulk crystal in our DFT code, 2 runs (5 to 8 atoms): 4 s each on 16 vCPUs (AMD EPYC).", "HSE06 band edges of a bulk crystal in our DFT code, 2 runs (5 to 8 atoms): 6 to 9 s each on 16 vCPUs (AMD EPYC).", "r²SCAN+rVV10 relaxation of a slab in our DFT code, 3 runs (20 to 44 atoms): 22 to 175 s each on 16 vCPUs (AMD EPYC, Intel Xeon).", "r²SCAN+rVV10 single point of a slab in our DFT code, 3 runs (20 to 44 atoms): 22 to 65 s each on 16 vCPUs (AMD EPYC, Intel Xeon)."]}